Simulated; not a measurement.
{"series": "added HX (0.7 per nm², or 1/3 for each (1×1) cell of the unreconstructed face), on β-Si₃N₄(0001) with 6.0 NH₂ and 6.0 NH per nm²", "what_changes": "the halogen X", "about": "These values are gathered from the members' own records, and the series may have further members that aren't given here. A pair of members is compared in the methods that have both. The methods disagree on it if two put it in opposite orders, each by more than any stated margin, and it's otherwise too close to tell if one is within that margin. Signs are counted likewise. A percentage is null where the mean size is within the margin. Agreement between methods doesn't show that they're right.", "quantities": [{"quantity": "the mean energy of HX(g) → HX(surface, split or whole), in eV", "methods_and_checks": ["r²SCAN+rVV10, on the lowest structures that a search on learned potentials and DFT's relaxations found. A mean or a change counts from the starting surface. RPBE, rev-vdW-DF2 and HSE06 are single points on the r²SCAN+rVV10 structures and lattice, and of those only rev-vdW-DF2 has dispersion. The cell keeps the untreated lattice, so a modified layer can be strained. Energies have no zero-point, thermal or spin–orbit terms, and none is a barrier. These values haven't been checked against measurements."], "members": [{"member": "F", "note": "The added atoms lie on the surface, and break none of its back bonds. Still whole: 0 of the 1 HF. Formed, and still on the surface: 1 NH₃.", "r²SCAN+rVV10": -1.43, "RPBE": -1.16, "rev-vdW-DF2": -1.29, "HSE06": -1.23}, {"member": "Cl", "note": "The added atoms lie on the surface, and break none of its back bonds. Still whole: 0 of the 1 HCl. Formed, and still on the surface: 1 NH₃ (1 bonded to an atom of the surface).", "r²SCAN+rVV10": -1.07, "RPBE": -0.48, "rev-vdW-DF2": -0.96, "HSE06": -0.76}], "agreement": {"margin": 0.03, "all methods": {"on_each_member's_sign": {"agree": 2, "disagree": 0}, "on_each_pair's_order": {"agree": 1, "disagree": 0}}, "RPBE against r²SCAN+rVV10": {"on_each_member's_sign": {"agree": 2, "disagree": 0}, "on_each_pair's_order": {"agree": 1, "disagree": 0}, "mean_difference": 0.43, "mean_absolute_difference_as_percent_of_the_mean_size": 34.4, "mean_absolute_difference_in_changes_between_members_as_percent_of_their_mean_size": 88.9}, "rev-vdW-DF2 against r²SCAN+rVV10": {"on_each_member's_sign": {"agree": 2, "disagree": 0}, "on_each_pair's_order": {"agree": 1, "disagree": 0}, "mean_difference": 0.125, "mean_absolute_difference_as_percent_of_the_mean_size": 10.0, "mean_absolute_difference_in_changes_between_members_as_percent_of_their_mean_size": 8.3}, "HSE06 against r²SCAN+rVV10": {"on_each_member's_sign": {"agree": 2, "disagree": 0}, "on_each_pair's_order": {"agree": 1, "disagree": 0}, "mean_difference": 0.255, "mean_absolute_difference_as_percent_of_the_mean_size": 20.4, "mean_absolute_difference_in_changes_between_members_as_percent_of_their_mean_size": 30.6}}}, {"quantity": "the rise of the vacuum level over the slab's inside, in eV", "methods_and_checks": ["r²SCAN+rVV10, on the lowest structures that a search on learned potentials and DFT's relaxations found. A mean or a change counts from the starting surface. RPBE, rev-vdW-DF2 and HSE06 are single points on the r²SCAN+rVV10 structures and lattice, and of those only rev-vdW-DF2 has dispersion. The cell keeps the untreated lattice, so a modified layer can be strained. Energies have no zero-point, thermal or spin–orbit terms, and none is a barrier. These values haven't been checked against measurements."], "members": [{"member": "F", "r²SCAN+rVV10": 0.15, "RPBE": 0.15, "rev-vdW-DF2": 0.15, "HSE06": 0.16}, {"member": "Cl", "r²SCAN+rVV10": 0.84, "RPBE": 0.82, "rev-vdW-DF2": 0.82, "HSE06": 0.85}], "agreement": {"margin": 0.03, "all methods": {"on_each_member's_sign": {"agree": 2, "disagree": 0}, "on_each_pair's_order": {"agree": 1, "disagree": 0}}, "RPBE against r²SCAN+rVV10": {"on_each_member's_sign": {"agree": 2, "disagree": 0}, "on_each_pair's_order": {"agree": 1, "disagree": 0}, "mean_difference": -0.01, "mean_absolute_difference_as_percent_of_the_mean_size": 2.0, "mean_absolute_difference_in_changes_between_members_as_percent_of_their_mean_size": 2.9}, "rev-vdW-DF2 against r²SCAN+rVV10": {"on_each_member's_sign": {"agree": 2, "disagree": 0}, "on_each_pair's_order": {"agree": 1, "disagree": 0}, "mean_difference": -0.01, "mean_absolute_difference_as_percent_of_the_mean_size": 2.0, "mean_absolute_difference_in_changes_between_members_as_percent_of_their_mean_size": 2.9}, "HSE06 against r²SCAN+rVV10": {"on_each_member's_sign": {"agree": 2, "disagree": 0}, "on_each_pair's_order": {"agree": 1, "disagree": 0}, "mean_difference": 0.01, "mean_absolute_difference_as_percent_of_the_mean_size": 2.0, "mean_absolute_difference_in_changes_between_members_as_percent_of_their_mean_size": 0.0}}}, {"quantity": "the energy to take off NH₃(g), in eV", "methods_and_checks": ["r²SCAN+rVV10. Each value is one local removal from the lowest structure that a search found, with ligands from within 5 Å. What stays behind was only relaxed, so a value is an upper bound, and can jump by several eV between members with the atom that was within reach and how well its hole heals. All the methods share those structures, so their agreement doesn't make such a jump a trend in etching. None has been checked against a measurement. RPBE, rev-vdW-DF2 and HSE06 are single points on the r²SCAN+rVV10 structures and lattice, and of those only rev-vdW-DF2 has dispersion. The cell keeps the untreated lattice, so a modified layer can be strained. Energies have no zero-point, thermal or spin–orbit terms, and none is a barrier."], "members": [{"member": "F", "note": "Bonds cut: none. It had 3 of its 3 ligands already.", "r²SCAN+rVV10": 0.39, "RPBE": 0.01, "rev-vdW-DF2": 0.34, "HSE06": 0.18}, {"member": "Cl", "note": "Bonds cut: 1 Si–N. It had 3 of its 3 ligands already.", "r²SCAN+rVV10": 0.65, "RPBE": 0.02, "rev-vdW-DF2": 0.57, "HSE06": 0.37}], "agreement": {"margin": 0.03, "all methods": {"on_each_member's_sign": {"agree": 0, "disagree": 0, "too_close_to_tell": 2}, "on_each_pair's_order": {"agree": 0, "disagree": 0, "too_close_to_tell": 1}}, "RPBE against r²SCAN+rVV10": {"on_each_member's_sign": {"agree": 0, "disagree": 0, "too_close_to_tell": 2}, "on_each_pair's_order": {"agree": 0, "disagree": 0, "too_close_to_tell": 1}, "mean_difference": -0.505, "mean_absolute_difference_as_percent_of_the_mean_size": 97.1, "mean_absolute_difference_in_changes_between_members_as_percent_of_their_mean_size": 96.2}, "rev-vdW-DF2 against r²SCAN+rVV10": {"on_each_member's_sign": {"agree": 2, "disagree": 0}, "on_each_pair's_order": {"agree": 1, "disagree": 0}, "mean_difference": -0.065, "mean_absolute_difference_as_percent_of_the_mean_size": 12.5, "mean_absolute_difference_in_changes_between_members_as_percent_of_their_mean_size": 11.5}, "HSE06 against r²SCAN+rVV10": {"on_each_member's_sign": {"agree": 2, "disagree": 0}, "on_each_pair's_order": {"agree": 1, "disagree": 0}, "mean_difference": -0.245, "mean_absolute_difference_as_percent_of_the_mean_size": 47.1, "mean_absolute_difference_in_changes_between_members_as_percent_of_their_mean_size": 26.9}}}]}